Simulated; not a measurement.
{"film": "amorphous In–Zn oxide (In:Zn = 5:1)", "defect": "one H in an oxygen vacancy", "series": "Single H atoms in oxygen vacancies in amorphous In–Zn oxide (In:Zn = 5:1), from site to site", "method": "Plane-wave PAW DFT in our DFT code, at the one k-point (¼, ¼, ¼) and at the film's own fixed lattice. r²SCAN found the structures, with the middle of a smooth cutoff at 330 eV in the searches and then at 540 eV. HSE06, DD-PBE0 and HISS are single points at those structures, at 510 eV. DD-PBE0 has 1/ε∞ = 0.244 of exact exchange, by the film's calculated ε∞, and HISS is a double range-separated hybrid. An even number of electrons was relaxed without spin, and then tested for a lower magnetic state in r²SCAN, but in the hybrids only at saddles with a narrow gap. \"HSE06, relaxed\" is no single point, but has each structure converged again in HSE06. At each charge DFT relaxed starting structures about the site, and for a full shell that stayed there a learned potential proposed more. The lowest form at the site was taken, which needn't be the lowest in the cell. Where hops were searched, it then settled, step by step, into any lower minimum that it reaches with its electrons kept, either over less than 0.2 eV or, if that minimum is no hop away, by a way no higher than its lowest hop. Values are for the settled form unless they say otherwise. Only forms with the H on metal were searched, and a hydroxyl beside trapped electrons may lie lower. Further electrons count as the defect's if a metal within 4.2 Å of the H has a good share of them, so their trap may be a new bond beside it. Some starts at −1 moved metals or an O by 1 to 3 Å to make room for one, and how fast such a form arises is unknown. The learned potential followed up only the first round of those starts, and only where that gave a new or lower form. A hop moves an O or H by over 1.5 Å to another site, or changes what an H is bonded to. It keeps any trapped electrons at every minimum and saddle on its way, and in r²SCAN has a barrier back of at least 0.15 eV. Its barrier is r²SCAN's highest saddle over the start, with no zero-point energy or correction for images. Where it has several, those within 0.1 eV of that one were tested too, and some lower ones, as where its prefactor is large. Its rate adds the waiting time over any of them that lengthens the wait by a quarter or more in some method. An untested one may still be the slowest. A rate is along that one way, and counts no time in any minimum but the start. A hop's end may fall further. A single hop may be undone, so these aren't the activation energies of diffusion. Climbing-image nudged elastic bands (NEBs) ran towards the likeliest neighbouring minima. A saddle was sought at each hump, and any that converged was relaxed down both sides, until saddles, or NEBs with no hump, joined the two ends, or a few rounds had run. The lowest hops found are given, with each sort of end in turn. Rates are from harmonic transition-state theory with quantum modes and no thermal expansion, times Skodje and Truhlar's tunnelling factor for a parabolic barrier. A prefactor is one saddle's rate divided by exp(−barrier/kT), so it includes the zero-point energy, which the barrier leaves out. Every method's rate has r²SCAN's prefactor, in which any other mode within 15 cm⁻¹ of zero counts as 15. The modes are the whole cell's, at the lower cutoff. Structures and charges are r²SCAN's. In, Ga and Zn count as bonded to O within 2.65, 2.35 and 2.5 Å, and to H within 2.45, 2.2 and 2.25. A bond to O is broken or made if it passes that by 0.15 Å on both sides. Coordinates are in Å from the O, the vacant site, the H or the middle of two H.", "film's_making": "The film is modelled by 7 cubic, periodic and stoichiometric cells of 174 atoms, with no surface and no hydrogen of their own. A learned potential cooled each from a melt, at 30 K/ps from 1,900 to 700 K, at no pressure. Most compositions were cooled more slowly, but those like this one then tend to crystallise. 1 more of this film's cells was dropped for beginning to crystallise. r²SCAN relaxed the cells to zero pressure, though a cube keeps a shear stress of about 1 GPa, and aged them: it put a vacancy (neutral, and +2) or a proton at each O, or a hydride beside each metal atom, relaxed, undid that and relaxed again, and kept any form that was over 0.04 eV lower with no O–O or metal–metal bond. A wider search can still find lower ones. A sputtered or ALD film isn't made so, and its structure may differ.", "known_errors": "At 34 sites r²SCAN's search was repeated with twice the effort and another seed. Of their 50 lowest barriers, 37 stayed within 0.05 eV. The rest moved by a median of 24%, and three several-fold, mostly as the defect began in another form. At the full cutoff and with opposite finite differences, 12 hops' r²SCAN prefactors moved by 0.08 of a decade (root mean square; 20%), but the harmonic approximation itself wasn't tested. Converged again in cells eight times as large, in r²SCAN at the lower cutoff, 61 barriers moved by 0.10 eV (root mean square; 12% of their mean), and most where the defect rearranges the film widely. Nine more had saddles whose filled level lay over r²SCAN's conduction edge or within 0.3 eV of it, and at least four of those ionised. Even with their electrons kept at the defect, the nine fell by 25% on average (17% in HSE06 at those structures), and two by over 75%. At the same structures, 31 r²SCAN barriers differed in VASP by 0.05 eV (root mean square; 6%). Against the RPA at the same structures, 36 barriers of defects with H were on average 12% lower in r²SCAN, and 7 to 8% in HSE06 and DD-PBE0, while HISS's scattered by 12%. For 24 of bare vacancies, the root mean square difference was 5% in HSE06 and DD-PBE0, 10% in r²SCAN and 14% in HISS.", "lab_check": "We found no measured barrier or rate that is known to be this defect's, so these values are unchecked. Models of films' anneals and transistors' drift that were built on like calculations have missed their tests against measurements.", "cell": {"atoms": "In60 Zn12 O102", "side_Å": 13.25, "film's_density_g/cm³": 6.63}, "site": "cell 4, site 123 (In4), an O that was chosen at random, apart from its cell's others", "charges": [{"charge": "+1", "start": {"vacant_O_site_in_the_perfect_film": {"its_metals_(and_how_many_O_each_has)": "In at 2.08 Å (5 O), In at 2.13 Å (5 O), In at 2.17 Å (6 O), In at 2.27 Å (5 O)", "Bader_charge_e": -1.29, "electron's_potential_energy_over_the_mean_at_O_eV": -0.26}, "hydrogen_is": "H on metal", "hydrogen": [{"nearest_O_Å": 2.559, "its_metals": "In at 2.02 Å (5 O), In at 2.13 Å (4 O), In at 2.40 Å (5 O)", "Bader_charge_e": -0.52}]}, "search": "36 relaxations at neighbouring places, 20 NEBs and 28 saddles", "ionising": "It can give electrons to the conduction band, as it becomes a hydroxyl. In r²SCAN the lowest such way found has its top 1.26 eV over the start. That is only an upper bound, and has no rate, since the band lies well over its true edge at this k-point. That way is lower than any hop that was found at this charge, so in r²SCAN it would probably ionise first.", "hops": [{"hop": "from H on metal to a hydroxyl", "saddles_on_the_way": 2, "H_moves_Å": [2.54], "film's_change": {"furthest_move": "In by 1.17 Å", "move_over_0.5_Å": "1 In and 2 O", "bonds_broken": "3 In–O and 1 Zn–O", "bonds_made": "2 In–O"}, "saddle": {"its_unstable_mode_moves_most": "H", "hydrogen": [{"nearest_O_Å": 1.498, "its_metals": "In at 2.18 Å (4 O), In at 2.41 Å (4 O), In at 2.42 Å (5 O)", "Bader_charge_e": -0.06}], "atoms_within_3.5_Å_of_the_moving_H_xyz": "H 0.00 0.00 0.00; O -0.22 0.12 -1.48; In -1.06 1.20 1.47; In 0.77 -1.11 1.99; In -1.74 -1.29 -1.08; O -2.48 0.68 -0.10; O -0.11 2.66 0.03; O 2.07 -1.66 0.45; In -1.50 1.92 -1.63; Zn 3.06 -0.09 -0.77; O 2.89 1.09 0.75; O -0.52 -2.95 -1.46; O 2.25 -1.31 -2.09; In 1.12 0.03 -3.18; O 0.99 0.52 3.31", "imaginary_wavenumber_cm⁻¹": 1370}, "end": {"hydrogen_is": "a hydroxyl", "hydrogen": [{"nearest_O_Å": 0.971, "next_O_Å": 2.5, "between_those_O_Å": 3.02, "nearest_O's_metals": "In at 2.22 Å (5 O), In at 2.26 Å (6 O), In at 2.27 Å (6 O)", "Bader_charge_e": 0.57}], "trapped_electrons": {"of_the_highest_filled_level": "In with 4 O has 14% (and gains 0.51 e), In with 4 O has 12% (and gains 0.44 e)", "closest_of_those_metals": "In–In at 2.92 Å, against 3.42 in the perfect film"}}, "end_over_the_start_eV": {"r²SCAN": -0.11, "HSE06": -0.06, "DD-PBE0": -0.05, "HISS": 0.29, "HSE06, relaxed": -0.08}, "barrier_eV": {"r²SCAN": 1.38, "HSE06": 1.51, "DD-PBE0": 1.5, "HISS": 1.87, "HSE06, relaxed": 1.45}, "barrier's_range_across_methods": {"eV": 0.49, "percent_of_their_mean": 32}, "zero-point_change_eV": -0.1, "rates": {"100 °C": {"prefactor_THz": 7200.0, "log10_of_the_rate_per_second": {"r²SCAN": -2.8, "HSE06": -4.5, "DD-PBE0": -4.4, "HISS": -9.4, "HSE06, relaxed": -3.7}, "range_in_decades": 6.6, "H's_rate_over_D's": 4.3}, "250 °C": {"prefactor_THz": 1800.0, "log10_of_the_rate_per_second": {"r²SCAN": 1.9, "HSE06": 0.8, "DD-PBE0": 0.8, "HISS": -2.8, "HSE06, relaxed": 1.3}, "range_in_decades": 4.7, "H's_rate_over_D's": 2.1}, "400 °C": {"prefactor_THz": 1200.0, "log10_of_the_rate_per_second": {"r²SCAN": 4.7, "HSE06": 3.8, "DD-PBE0": 3.8, "HISS": 1.0, "HSE06, relaxed": 4.2}, "range_in_decades": 3.7, "H's_rate_over_D's": 1.7}}, "notes": ["Its prefactor is unusually large, as the modes are much softer at the saddle. The harmonic rate may be too high, or another of its saddles may limit it."]}, {"hop": "from H on metal to a hydroxyl", "saddles_on_the_way": 2, "H_moves_Å": [3.57], "film's_change": {"furthest_move": "In by 1.04 Å", "move_over_0.5_Å": "1 In and 1 O", "bonds_broken": "3 In–O", "bonds_made": "3 In–O"}, "saddle": {"its_unstable_mode_moves_most": "H", "hydrogen": [{"nearest_O_Å": 1.479, "its_metals": "In at 2.10 Å (4 O), In at 2.14 Å (4 O)", "Bader_charge_e": -0.04}], "atoms_within_3.5_Å_of_the_moving_H_xyz": "H 0.00 0.00 0.00; O 1.40 0.38 -0.28; In -0.42 -1.73 1.10; In -2.02 0.63 0.28; O 0.76 -2.35 -0.56; O -0.25 -0.12 2.58; In 0.93 2.33 -0.92; Zn 1.85 -0.76 -1.81; O -1.24 2.09 -1.21; In -0.16 2.02 2.60; O 0.92 2.96 1.14; O -2.02 2.45 1.37; O 1.37 -2.39 2.09", "imaginary_wavenumber_cm⁻¹": 1288}, "end": {"hydrogen_is": "a hydroxyl", "hydrogen": [{"nearest_O_Å": 1.034, "next_O_Å": 1.52, "between_those_O_Å": 2.55, "nearest_O's_metals": "Zn at 2.03 Å (4 O), In at 2.13 Å (5 O), In at 2.14 Å (5 O)", "Bader_charge_e": 0.63}], "trapped_electrons": {"of_the_highest_filled_level": "In with 4 O has 14% (and gains 0.48 e), In with 4 O has 13% (and gains 0.48 e)", "closest_of_those_metals": "In–In at 2.95 Å, against 3.42 in the perfect film"}}, "end_over_the_start_eV": {"r²SCAN": -0.09, "HSE06": -0.04, "DD-PBE0": -0.02, "HISS": 0.33, "HSE06, relaxed": -0.05}, "barrier_eV": {"r²SCAN": 1.41, "HSE06": 1.54, "DD-PBE0": 1.54, "HISS": 1.88, "HSE06, relaxed": 1.53}, "barrier's_range_across_methods": {"eV": 0.47, "percent_of_their_mean": 30}, "zero-point_change_eV": -0.1, "rates": {"100 °C": {"prefactor_THz": 2000.0, "log10_of_the_rate_per_second": {"r²SCAN": -3.7, "HSE06": -5.6, "DD-PBE0": -5.5, "HISS": -10.1, "HSE06, relaxed": -5.4}, "range_in_decades": 6.4, "H's_rate_over_D's": 3.3}, "250 °C": {"prefactor_THz": 600.0, "log10_of_the_rate_per_second": {"r²SCAN": 1.2, "HSE06": -0.1, "DD-PBE0": 0.0, "HISS": -3.3, "HSE06, relaxed": 0.0}, "range_in_decades": 4.5, "H's_rate_over_D's": 1.9}, "400 °C": {"prefactor_THz": 400.0, "log10_of_the_rate_per_second": {"r²SCAN": 4.1, "HSE06": 3.0, "DD-PBE0": 3.1, "HISS": 0.5, "HSE06, relaxed": 3.1}, "range_in_decades": 3.5, "H's_rate_over_D's": 1.7}}}, {"hop": "H moves among the metals", "saddles_on_the_way": 1, "H_moves_Å": [3.91], "film's_change": {"furthest_move": "O by 0.47 Å", "bonds_made": "1 In–O"}, "saddle": {"its_unstable_mode_moves_most": "H", "hydrogen": [{"nearest_O_Å": 2.218, "its_metals": "In at 2.00 Å (6 O), In at 2.06 Å (4 O), In at 2.22 Å (6 O)", "Bader_charge_e": -0.45}], "atoms_within_3.5_Å_of_the_moving_H_xyz": "H 0.00 0.00 0.00; In 0.81 -0.06 -1.83; In 0.25 1.72 1.10; O -1.31 0.54 1.71; In -0.62 -1.88 1.01; O 1.57 1.62 -0.54; O 0.14 -2.02 -1.15; O -1.25 0.09 -2.55; O 1.32 -2.09 1.79; O -2.44 -1.87 0.03; O 2.85 -0.93 -1.07; O 2.00 1.28 2.20; In 3.21 0.71 0.31; In -1.83 -2.06 -2.01", "imaginary_wavenumber_cm⁻¹": 237}, "end": {"hydrogen_is": "H on metal", "hydrogen": [{"nearest_O_Å": 2.31, "its_metals": "In at 1.82 Å (6 O), In at 2.12 Å (4 O), In at 2.42 Å (6 O)", "Bader_charge_e": -0.44}]}, "end_over_the_start_eV": {"r²SCAN": 1.53, "HSE06": 1.58, "DD-PBE0": 1.57, "HISS": 1.71}, "barrier_eV": {"r²SCAN": 2.0, "HSE06": 2.05, "DD-PBE0": 2.06, "HISS": 2.23, "HSE06, relaxed": 2.05}, "barrier's_range_across_methods": {"eV": 0.22, "percent_of_their_mean": 11}, "zero-point_change_eV": -0.01, "rates": {"100 °C": {"prefactor_THz": 5.7, "log10_of_the_rate_per_second": {"r²SCAN": -14.3, "HSE06": -15.0, "DD-PBE0": -15.0, "HISS": -17.3, "HSE06, relaxed": -14.9}, "range_in_decades": 3.0, "H's_rate_over_D's": 1.2}, "250 °C": {"prefactor_THz": 5.8, "log10_of_the_rate_per_second": {"r²SCAN": -6.5, "HSE06": -7.0, "DD-PBE0": -7.0, "HISS": -8.7, "HSE06, relaxed": -7.0}, "range_in_decades": 2.1, "H's_rate_over_D's": 1.2}, "400 °C": {"prefactor_THz": 5.9, "log10_of_the_rate_per_second": {"r²SCAN": -2.2, "HSE06": -2.6, "DD-PBE0": -2.6, "HISS": -3.9, "HSE06, relaxed": -2.6}, "range_in_decades": 1.7, "H's_rate_over_D's": 1.2}}, "notes": ["At the end, relaxing in HSE06 led to another structure, with a move of 1.4 Å, so that has no value."]}]}], "note_on_the_runs": "A run of rough relaxations has up to four, with the time of all and the steps of the longest.", "run_times": ["rough r²SCAN relaxations of a search, in our DFT code, 9 runs (174 atoms): 362 to 566 s each on 8 vCPUs (AMD EPYC).", "rough r²SCAN bands, with their saddles and descents, in our DFT code, 20 runs (174 atoms): 281 to 1,504 s each on 8 vCPUs (AMD EPYC, Intel Xeon).", "r²SCAN saddle search and single point, in our DFT code, 4 runs (174 atoms): 227 to 581 s each on 8 vCPUs (AMD EPYC).", "single points in HSE06, DD-PBE0, HISS, with the search for lower states, in our DFT code, 6 runs (174 atoms): 39 to 95 s each on one H200.", "HSE06 saddle search and single point, in our DFT code, 3 runs (174 atoms): 28 to 56 s each on one H200.", "r²SCAN relaxation and single point, in our DFT code, 3 runs (174 atoms): 193 to 221 s each on 8 vCPUs (AMD EPYC).", "HSE06 relaxation and single point, in our DFT code, 3 runs (174 atoms): 22 to 26 s each on one H200.", "the whole cell's rough r²SCAN force constants, by finite differences, in our DFT code, 4 runs (174 atoms): 186 to 204 s each on one H200."]}